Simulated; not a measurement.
{"material": "I-42d AgAlTe₂(101) on P2₁/c Ba₂Bi₂O₅(10-1)", "family": "junctions of semiconductors and insulators", "design": {"substrate": "Ba2Bi2O5", "film": "AgAlTe2", "fit": 1}, "method": "One abrupt interface between two stoichiometric slabs in vacuum, at 0 K, with the film strained to the substrate. Indices are on the axes of each space group's standard setting. Each crystal was relaxed beforehand in r²SCAN+rVV10 in VASP. The learned potential PET-MAD ranked its faces and endings, and with D3 chose the arrangement, and but for magnetic metals and some other magnets set the film's thinning and inner displacements and each slab's far face, which DFT holds as they are. r²SCAN+rVV10 in our DFT code (PAW, 480 eV, dipole correction) relaxed up to 6 Å on each side of the interface, and the same atoms of each slab alone, for up to three pairs of endings. The values are those of the pair with the highest work of separation less the cost of its two cuts, which is the potential's less what the bare slabs gain in DFT. Band edges are those of the unstrained bulk crystals in HSE06, plus any spin–orbit shift from r²SCAN in VASP, lined up by the atoms' potentials in each slab's middle, and followed to the interface along any field there.", "check_against_measurements": {"summary": "The valence offsets were compared with published measurements on 103 pairs, whatever face was measured, and the conduction offsets on 40, many of them derived from measured gaps. They were 0.91 and 0.93 eV off (root mean square). Half of the valence offsets were within 0.38 eV, but 19 missed by over 1 eV, and the worst by 3.9 eV. Sorted afterwards, those with a face that is said to be made neutral by a partly filled plane, or with a warning of a field, did no better than predicting no change, and those with a gap of over 6 eV were about 1.2 eV off. The work and the dipole are unchecked. About a fifth of the library was added after this comparison: most of its magnets, ordered alloys and semimetals, every crystal of over 24 atoms, and those with Pr, Nd or a noble gas.", "properties": {"valence offset": {"bar": "missed, with a mean error in a change of 0.92 eV, against a bar of 0.35 and 1.76 for predicting no change", "least_change_taken_as_resolved": "0.95 eV"}, "conduction offset": {"bar": "missed, with a mean error in a change of 0.70 eV, against a bar of 0.35 and 1.42 for predicting no change", "least_change_taken_as_resolved": "0.95 eV"}}}, "known_limit": "Our DFT code often warns that a k-mesh, which is shifted off Γ, lacks the crystal's symmetry. For 107 bulk crystals with that warning, the HSE06 gaps were within 0.1 eV of VASP's. Its effect on the slabs is untested.", "warnings": ["Nothing tests how far the two crystals would react in time, or whether this interface could be grown. Other faces, endings or oxygen contents can give very different values."], "caution": "Some of these results are doubtful; see the notes after them.", "substrate": {"formula": "Ba2Bi2O5", "space_group": "P2_1/c", "lattice_lengths_A": [7.339, 7.543, 6.07], "face": "(10-1)", "cells_in_the_ending": 1, "outer_planes_before_relaxing": "BaBiO, O at 0.4 Å, O at 0.8 Å, BiO at 1.2 Å", "on_the_relaxed_bare_face": "each element's outermost atom lies at a depth of 0.0 Å for Ba, 0.1 Å for O and 0.2 Å for Bi", "hse06_gap_eV": 2.73, "r2scan_rvv10_gap_without_spin_orbit_coupling_eV": 2.18, "spin_orbit_coupling_included": true, "bare_ionisation_energy_eV": 4.57, "bare_electron_affinity_eV": 1.84}, "film": {"formula": "AgAlTe2", "space_group": "I-42d", "lattice_lengths_A": [6.338, 6.338, 12.03], "face": "(101)", "cells_in_the_ending": 1, "outer_planes_before_relaxing": "Te, Al at 0.6 Å, Te at 1.3 Å, Al at 2.0 Å", "on_the_relaxed_bare_face": "each element's outermost atom lies at a depth of 0.0 Å for Te, 1.3 Å for Al and 3.3 Å for Ag", "note": "The lattice lengths are the unstrained crystal's, and the bare levels the strained film's.", "hse06_gap_eV": 1.96, "r2scan_rvv10_gap_without_spin_orbit_coupling_eV": 1.71, "spin_orbit_coupling_included": true, "bare_ionisation_energy_eV": 5.56, "bare_electron_affinity_eV": 3.6}, "fit": "3 cells of AgAlTe₂(101) on 2 of Ba₂Bi₂O₅(10-1), with [11-1] along [010], in 130.0 Å² and 240 atoms; the film is strained by +1.9% and −1.3% in the plane and −0.1% along its normal", "values": {"valence_offset_eV": 0.19, "conduction_offset_eV": -0.57, "work_of_separation_J_per_m2": 0.53, "shortest_distance_across_A": 1.74, "interface_dipole_eV": 1.19, "alignment": "straddling (type I), with the lower conduction edge in AgAlTe₂ and the higher valence edge in AgAlTe₂"}, "standard_errors": {}, "definitions": {"valence_offset_eV": "The film's valence edge less the substrate's.", "conduction_offset_eV": "The film's conduction edge less the substrate's.", "work_of_separation_J_per_m2": "The energy to part the interface into two relaxed slabs, with the film still strained.", "shortest_distance_across_A": "The shortest distance between an atom of the substrate and one of the film.", "interface_dipole_eV": "How far joining raises the film's levels against the substrate's, from where a common vacuum level puts them."}, "search": ["the learned potential PET-MAD, with D3's dispersion, relaxed 64 placings of 2 pairs of endings, and has a work of separation of 0.54 J/m² for this one", "Ba₂Bi₂O₅ ends, before relaxing and in one cell of its face, in BaBiO, O at 0.4 Å, O at 0.8 Å, BiO at 1.2 Å", "AgAlTe₂ ends, before relaxing and in one cell of its face, in Te, Al at 0.6 Å, Te at 1.3 Å, Al at 2.0 Å"], "other_endings": ["in the same DFT with AgAlTe₂ ending in Ag, Te at 0.7 Å, Ag at 1.4 Å, Te at 2.2 Å, which ranks 0.10 J/m² behind: valence offset +0.58 eV, conduction offset −0.18 eV, dipole +1.46 eV and work of separation 0.42 J/m², with a bare ionisation energy of 5.45 eV for AgAlTe₂ and Ag–O nearest across (its joined cell's furthest atom, of Ag, moved 0.86 Å; less sure, for a rearranged bare slab)"], "bonding": "shortest distance across 1.74 Å (Al–O, the film's atom first); contacts within 1.17 times their covalent radii and 0.7 Å of both atoms' shortest: Al–O 0.8 per nm² at 1.74 Å, Te–Ba 3.8 per nm² at 3.43–3.92 Å", "structure": {"cell_A": [[7.543, 0.0, 0.0], [0.0, 17.241, 0.0], [0.0, 0.0, 56.0]], "symbols": "O Ba Bi O O O Bi Ba O O Ba Bi O O O Bi Ba O O Ba Bi O O O Bi Ba O O Ba Bi O O O Bi Ba O O Ba Bi O O O Bi Ba O O Ba Bi O O O Bi Ba O O Ba Bi O O O Bi Ba O O Ba Bi O O O Bi Ba O O Ba Bi O O O Bi Ba O O Ba Bi O O O Bi Ba O O Ba Bi O O O Bi Ba O O Ba Bi O O O Bi Ba O O Ba Bi O O O Bi Ba O O Ba Bi O O O Bi Ba O O Ba Bi O O O Bi Ba O O Ba Bi O O O Bi Ba O Ag Te Ag Te Al Te Al Te Ag Te Ag Te Al Te Al Te Ag Te Ag Te Al Te Al Te Ag Te Ag Te Al Te Al Te Ag Te Ag Te Al Te Al Te Ag Te Ag Te Al Te Al Te Ag Te Ag Te Al Te Al Te Ag Te Ag Te Al Te Al Te Ag Te Ag Te Al Te Al Te Ag Te Ag Te Al Te Al Te Ag Te Ag Te Al Te Al Te Ag Te Ag Te Al Te Al Te", "substrate_atoms": 144, "positions_from_the_learned_potential_A": [[1.46, 0.68, 6.98], [0.66, 6.76, 6.87], [2.48, 2.46, 7.09], [2.98, 6.43, 7.38], [0.32, 4.0, 7.48], [4.26, 1.75, 7.96], [4.59, 5.37, 8.02], [6.76, 1.45, 8.22], [5.86, 7.02, 8.2], [1.99, 2.58, 9.23], [3.18, 8.35, 9.18], [0.83, 4.32, 9.53], [0.63, 8.16, 9.69], [3.93, 5.55, 10.02], [6.84, 3.18, 10.33], [6.62, 7.07, 10.5], [4.31, 2.9, 10.76], [5.5, 0.2, 10.78], [1.77, 4.08, 11.82], [0.58, 1.34, 11.86], [2.85, 5.86, 12.09], [3.11, 1.11, 12.25], [0.0, 7.27, 12.58], [4.44, 4.82, 12.92], [4.69, 0.07, 13.07], [6.96, 4.58, 13.3], [5.77, 1.85, 13.34], [2.0, 5.74, 14.36], [3.19, 3.0, 14.4], [0.92, 7.52, 14.63], [0.66, 2.77, 14.79], [3.77, 0.31, 15.12], [6.88, 6.48, 15.46], [6.62, 1.73, 15.61], [4.35, 6.24, 15.84], [5.54, 3.51, 15.88], [1.77, 7.4, 16.9], [0.58, 4.66, 16.94], [2.85, 0.56, 17.17], [3.11, 4.43, 17.33], [0.0, 1.97, 17.66], [4.44, 8.14, 18.0], [4.69, 3.39, 18.15], [6.96, 7.9, 18.38], [5.77, 5.17, 18.42], [2.0, 0.44, 19.44], [3.19, 6.33, 19.48], [0.92, 2.22, 19.71], [0.66, 6.09, 19.87], [3.77, 3.64, 20.2], [6.88, 1.18, 20.54], [6.62, 5.05, 20.69], [4.34, 0.94, 21.01], [5.61, 6.86, 20.87], [1.66, 2.08, 21.97], [0.56, 7.99, 22.01], [2.81, 3.77, 22.38], [3.1, 7.68, 22.28], [0.09, 5.4, 22.79], [4.3, 2.6, 23.26], [4.6, 6.56, 23.13], [6.93, 2.42, 23.64], [5.72, 8.3, 23.53], [1.86, 3.78, 24.51], [3.07, 0.73, 24.94], [0.58, 5.43, 24.83], [0.61, 0.36, 24.82], [3.78, 6.82, 25.08], [6.45, 4.35, 25.28], [6.38, 8.48, 25.61], [4.08, 4.49, 25.95], [5.68, 1.22, 26.65], [1.46, 9.3, 6.98], [0.66, 15.38, 6.87], [2.48, 11.08, 7.09], [2.98, 15.05, 7.38], [0.32, 12.62, 7.48], [4.26, 10.37, 7.96], [4.59, 13.99, 8.02], [6.76, 10.07, 8.22], [5.86, 15.64, 8.2], [1.99, 11.2, 9.23], [3.18, 16.97, 9.18], [0.83, 12.94, 9.53], [0.63, 16.78, 9.69], [3.93, 14.17, 10.02], [6.84, 11.8, 10.33], [6.62, 15.69, 10.5], [4.31, 11.52, 10.76], [5.5, 8.82, 10.78], [1.77, 12.7, 11.82], [0.58, 9.96, 11.86], [2.85, 14.48, 12.09], [3.11, 9.73, 12.25], [0.0, 15.89, 12.58], [4.44, 13.44, 12.92], [4.69, 8.69, 13.07], [6.96, 13.2, 13.3], [5.77, 10.47, 13.34], [2.0, 14.36, 14.36], [3.19, 11.62, 14.4], [0.92, 16.14, 14.63], [0.66, 11.39, 14.79], [3.77, 8.93, 15.12], [6.88, 15.1, 15.46], [6.62, 10.35, 15.61], [4.35, 14.86, 15.84], [5.54, 12.13, 15.88], [1.77, 16.02, 16.9], [0.58, 13.29, 16.94], [2.85, 9.18, 17.17], [3.11, 13.05, 17.33], [0.0, 10.6, 17.66], [4.44, 16.76, 18.0], [4.69, 12.01, 18.15], [6.96, 16.53, 18.38], [5.77, 13.79, 18.42], [2.0, 9.06, 19.44], [3.19, 14.95, 19.48], [0.92, 10.84, 19.71], [0.66, 14.71, 19.87], [3.77, 12.26, 20.2], [6.88, 9.8, 20.54], [6.62, 13.67, 20.69], [4.35, 9.53, 20.91], [5.57, 15.46, 20.96], [1.75, 10.71, 21.94], [0.61, 16.63, 22.03], [2.88, 12.43, 22.26], [3.11, 16.4, 22.6], [0.3, 14.0, 22.7], [4.4, 11.3, 23.04], [4.64, 15.22, 23.29], [6.95, 11.15, 23.48], [5.82, 16.97, 23.68], [2.07, 12.37, 24.56], [3.06, 9.4, 24.57], [0.86, 14.06, 24.73], [0.56, 9.12, 24.68], [4.23, 15.54, 25.37], [6.65, 13.12, 25.13], [6.5, 16.66, 25.74], [4.41, 12.67, 25.95], [5.39, 10.26, 25.69], [5.14, 16.42, 48.33], [7.31, 0.39, 49.13], [0.28, 15.39, 47.68], [5.62, 3.69, 47.21], [7.02, 1.44, 46.79], [6.99, 13.42, 45.98], [3.31, 16.99, 45.3], [5.79, 0.34, 44.72], [7.12, 15.28, 43.92], [4.69, 4.44, 43.19], [5.91, 2.03, 42.49], [6.0, 14.04, 41.69], [2.17, 0.28, 41.09], [4.66, 0.69, 40.39], [6.0, 15.77, 39.71], [0.95, 16.34, 39.1], [4.82, 2.54, 38.32], [7.42, 3.19, 37.59], [1.09, 0.78, 36.89], [3.71, 1.3, 36.09], [4.9, 16.27, 35.49], [7.39, 16.69, 34.79], [1.19, 14.52, 34.1], [6.19, 3.6, 33.5], [0.01, 1.3, 32.69], [0.08, 13.5, 32.02], [4.01, 16.5, 31.11], [6.52, 0.18, 30.34], [0.33, 15.19, 29.99], [5.04, 3.86, 29.18], [6.36, 1.79, 28.15], [6.54, 13.71, 28.37], [2.63, 10.67, 48.33], [4.8, 11.89, 49.13], [5.31, 9.64, 47.68], [3.1, 15.18, 47.21], [4.5, 12.93, 46.79], [4.47, 7.67, 45.98], [0.8, 11.24, 45.3], [3.28, 11.84, 44.72], [4.6, 9.53, 43.92], [2.18, 15.93, 43.19], [3.39, 13.53, 42.49], [3.49, 8.3, 41.69], [7.2, 11.77, 41.09], [2.15, 12.19, 40.39], [3.49, 10.02, 39.71], [5.98, 10.59, 39.1], [2.31, 14.03, 38.32], [4.91, 14.69, 37.59], [6.12, 12.28, 36.89], [1.19, 12.79, 36.09], [2.39, 10.52, 35.49], [4.88, 10.94, 34.79], [6.22, 8.77, 34.1], [3.68, 15.09, 33.5], [4.92, 12.77, 32.5], [5.05, 7.7, 32.03], [1.06, 11.01, 31.27], [3.67, 11.45, 30.37], [5.09, 9.24, 29.91], [2.66, 15.5, 28.84], [4.45, 13.89, 29.86], [3.71, 7.97, 28.11], [0.11, 4.92, 48.33], [2.28, 6.14, 49.13], [2.8, 3.9, 47.68], [0.59, 9.43, 47.21], [1.99, 7.19, 46.79], [1.96, 1.93, 45.98], [5.83, 5.5, 45.3], [0.77, 6.09, 44.72], [2.09, 3.79, 43.92], [7.21, 10.19, 43.19], [0.88, 7.78, 42.49], [0.97, 2.55, 41.69], [4.69, 6.02, 41.09], [7.18, 6.44, 40.39], [0.98, 4.27, 39.71], [3.46, 4.85, 39.1], [7.34, 8.29, 38.32], [2.39, 8.94, 37.59], [3.61, 6.53, 36.89], [6.22, 7.05, 36.09], [7.42, 4.78, 35.49], [2.37, 5.19, 34.79], [3.71, 3.03, 34.1], [1.17, 9.34, 33.5], [2.42, 7.02, 32.63], [2.68, 1.74, 32.02], [6.1, 5.27, 31.3], [1.24, 5.5, 30.65], [2.6, 3.26, 29.89], [7.52, 9.69, 29.02], [1.58, 7.71, 29.44], [1.36, 2.43, 27.79]], "relaxed_positions_A": [[1.46, 0.68, 6.98], [0.66, 6.76, 6.87], [2.48, 2.46, 7.09], [2.98, 6.43, 7.38], [0.32, 4.0, 7.48], [4.26, 1.75, 7.96], [4.59, 5.37, 8.02], [6.76, 1.45, 8.22], [5.86, 7.02, 8.2], [1.99, 2.58, 9.23], [3.18, 8.35, 9.18], [0.83, 4.32, 9.53], [0.63, 8.16, 9.69], [3.93, 5.55, 10.02], [6.84, 3.18, 10.33], [6.62, 7.07, 10.5], [4.31, 2.9, 10.76], [5.5, 0.2, 10.78], [1.77, 4.08, 11.82], [0.58, 1.34, 11.86], [2.85, 5.86, 12.09], [3.11, 1.11, 12.25], [0.0, 7.27, 12.58], [4.44, 4.82, 12.92], [4.69, 0.07, 13.07], [6.96, 4.58, 13.3], [5.77, 1.85, 13.34], [2.0, 5.74, 14.36], [3.19, 3.0, 14.4], [0.92, 7.52, 14.63], [0.66, 2.77, 14.79], [3.77, 0.31, 15.12], [6.88, 6.48, 15.46], [6.62, 1.73, 15.61], [4.35, 6.24, 15.84], [5.54, 3.51, 15.88], [1.77, 7.4, 16.9], [0.58, 4.66, 16.94], [2.85, 0.56, 17.17], [3.11, 4.43, 17.33], [0.0, 1.97, 17.66], [4.44, 8.14, 18.0], [4.69, 3.39, 18.15], [6.96, 7.9, 18.38], [5.77, 5.17, 18.42], [2.0, 0.44, 19.44], [3.19, 6.33, 19.48], [0.92, 2.22, 19.71], [0.66, 6.09, 19.87], [3.77, 3.64, 20.2], [6.88, 1.18, 20.54], [6.62, 5.05, 20.69], [4.34, 0.93, 20.99], [5.61, 6.86, 20.86], [1.69, 2.07, 21.98], [0.57, 7.99, 22.0], [2.82, 3.78, 22.34], [3.1, 7.67, 22.28], [0.06, 5.41, 22.8], [4.31, 2.64, 23.24], [4.63, 6.58, 23.12], [6.94, 2.42, 23.63], [5.72, 8.34, 23.49], [1.88, 3.78, 24.5], [3.06, 0.77, 24.86], [0.61, 5.42, 24.82], [0.59, 0.36, 24.81], [3.88, 6.88, 25.1], [6.5, 4.35, 25.31], [6.33, 8.46, 25.59], [4.11, 4.51, 25.9], [5.67, 1.26, 26.62], [1.46, 9.3, 6.98], [0.66, 15.38, 6.87], [2.48, 11.08, 7.09], [2.98, 15.05, 7.38], [0.32, 12.62, 7.48], [4.26, 10.37, 7.96], [4.59, 13.99, 8.02], [6.76, 10.07, 8.22], [5.86, 15.64, 8.2], [1.99, 11.2, 9.23], [3.18, 16.97, 9.18], [0.83, 12.94, 9.53], [0.63, 16.78, 9.69], [3.93, 14.17, 10.02], [6.84, 11.8, 10.33], [6.62, 15.69, 10.5], [4.31, 11.52, 10.76], [5.5, 8.82, 10.78], [1.77, 12.7, 11.82], [0.58, 9.96, 11.86], [2.85, 14.48, 12.09], [3.11, 9.73, 12.25], [0.0, 15.89, 12.58], [4.44, 13.44, 12.92], [4.69, 8.69, 13.07], [6.96, 13.2, 13.3], [5.77, 10.47, 13.34], [2.0, 14.36, 14.36], [3.19, 11.62, 14.4], [0.92, 16.14, 14.63], [0.66, 11.39, 14.79], [3.77, 8.93, 15.12], [6.88, 15.1, 15.46], [6.62, 10.35, 15.61], [4.35, 14.86, 15.84], [5.54, 12.13, 15.88], [1.77, 16.02, 16.9], [0.58, 13.29, 16.94], [2.85, 9.18, 17.17], [3.11, 13.05, 17.33], [0.0, 10.6, 17.66], [4.44, 16.76, 18.0], [4.69, 12.01, 18.15], [6.96, 16.53, 18.38], [5.77, 13.79, 18.42], [2.0, 9.06, 19.44], [3.19, 14.95, 19.48], [0.92, 10.84, 19.71], [0.66, 14.71, 19.87], [3.77, 12.26, 20.2], [6.88, 9.8, 20.54], [6.62, 13.67, 20.69], [4.36, 9.54, 20.91], [5.57, 15.46, 20.96], [1.77, 10.7, 21.95], [0.61, 16.64, 22.03], [2.87, 12.45, 22.24], [3.11, 16.39, 22.58], [0.26, 14.01, 22.7], [4.41, 11.36, 23.05], [4.66, 15.24, 23.29], [6.96, 11.14, 23.49], [5.81, 17.0, 23.65], [2.06, 12.35, 24.55], [3.03, 9.43, 24.53], [0.87, 14.06, 24.71], [0.54, 9.09, 24.69], [4.27, 15.59, 25.37], [6.66, 13.15, 25.15], [6.46, 16.68, 25.73], [4.41, 12.66, 25.88], [5.37, 10.26, 25.69], [5.17, 16.42, 48.33], [7.35, 0.4, 49.14], [0.32, 15.4, 47.69], [5.65, 3.69, 47.22], [7.05, 1.45, 46.8], [7.02, 13.43, 45.99], [3.35, 17.0, 45.31], [5.83, 0.35, 44.72], [7.15, 15.29, 43.93], [4.72, 4.45, 43.2], [5.94, 2.04, 42.5], [6.04, 14.05, 41.7], [2.21, 0.28, 41.1], [4.7, 0.7, 40.4], [6.04, 15.77, 39.71], [0.98, 16.35, 39.11], [4.86, 2.55, 38.32], [7.46, 3.2, 37.6], [1.13, 0.79, 36.9], [3.74, 1.31, 36.09], [4.94, 16.28, 35.5], [7.43, 16.69, 34.8], [1.23, 14.53, 34.11], [6.23, 3.6, 33.5], [-0.0, 1.28, 32.66], [0.07, 13.52, 32.04], [3.98, 16.63, 31.15], [6.5, 0.19, 30.32], [0.29, 15.19, 30.01], [5.06, 3.9, 29.16], [6.37, 1.83, 28.11], [6.53, 13.69, 28.37], [2.66, 10.68, 48.33], [4.83, 11.89, 49.14], [5.35, 9.65, 47.69], [3.14, 15.19, 47.22], [4.54, 12.94, 46.8], [4.51, 7.68, 45.99], [0.83, 11.25, 45.31], [3.31, 11.84, 44.72], [4.64, 9.54, 43.93], [2.21, 15.94, 43.2], [3.42, 13.53, 42.5], [3.52, 8.3, 41.7], [7.24, 11.78, 41.1], [2.18, 12.19, 40.4], [3.52, 10.03, 39.71], [6.01, 10.6, 39.11], [2.34, 14.04, 38.32], [4.94, 14.69, 37.6], [6.16, 12.28, 36.9], [1.22, 12.8, 36.09], [2.42, 10.53, 35.5], [4.91, 10.95, 34.8], [6.25, 8.78, 34.11], [3.71, 15.1, 33.5], [4.92, 12.74, 32.53], [5.04, 7.7, 32.06], [1.02, 11.02, 31.28], [3.67, 11.44, 30.43], [5.11, 9.24, 29.94], [2.67, 15.52, 28.94], [4.45, 13.85, 29.83], [3.7, 8.03, 28.12], [0.14, 4.93, 48.33], [2.32, 6.15, 49.14], [2.83, 3.9, 47.69], [0.62, 9.44, 47.22], [2.02, 7.19, 46.8], [1.99, 1.93, 45.99], [5.86, 5.5, 45.31], [0.8, 6.1, 44.72], [2.12, 3.79, 43.93], [7.24, 10.19, 43.2], [0.91, 7.79, 42.5], [1.01, 2.56, 41.7], [4.72, 6.03, 41.1], [7.21, 6.45, 40.4], [1.01, 4.28, 39.71], [3.5, 4.85, 39.11], [7.37, 8.29, 38.32], [2.43, 8.95, 37.6], [3.64, 6.54, 36.9], [6.25, 7.05, 36.09], [7.45, 4.78, 35.5], [2.4, 5.2, 34.8], [3.74, 3.03, 34.11], [1.2, 9.35, 33.5], [2.38, 6.98, 32.59], [2.66, 1.79, 32.04], [6.07, 5.27, 31.32], [1.21, 5.49, 30.6], [2.62, 3.29, 29.87], [7.52, 9.72, 29.04], [1.61, 7.76, 29.53], [1.39, 2.41, 27.8]], "largest_force_eV_per_A": 0.055}, "notes_on_the_results": {"warnings": ["The joined cell has rearranged, moving an atom of Al in AgAlTe₂ by 1.5 Å, and another search could end elsewhere."]}, "run_times": ["structure search with the learned potential PET-MAD and D3 (240 atoms): 679 s on 16 vCPUs (AMD EPYC).", "r²SCAN+rVV10 potentials and edges of a bulk crystal in our DFT code, 2 runs (8 to 18 atoms): 5 to 12 s each on 16 vCPUs (AMD EPYC, Intel Xeon).", "HSE06 band edges of a bulk crystal in our DFT code (18 atoms): 12 s on 60 vCPUs (AMD EPYC).", "HSE06 band edges of a bulk crystal in our DFT code (8 atoms): 17 s on 16 vCPUs (AMD EPYC).", "r²SCAN+rVV10 relaxation of a slab in our DFT code, 5 runs (96 to 240 atoms): 197 to 1,534 s each on 16 vCPUs (Intel Xeon).", "r²SCAN+rVV10 single point of a slab in our DFT code, 2 runs (240 atoms): 358 to 809 s each on 60 vCPUs (Intel Xeon).", "r²SCAN+rVV10 single point of a slab in our DFT code, 3 runs (96 to 144 atoms): 160 to 269 s each on 16 vCPUs (Intel Xeon)."]}